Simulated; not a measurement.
{"series": "Adsorption of oxidants on bare amorphous InGaZnO₄", "what_changes": "the oxidant", "about": "These values are gathered from the members' own records, and the series may have further members that aren't given here. A pair of members is compared in the methods that have both. The methods disagree on it if two put it in opposite orders, each by more than any stated margin, and it's otherwise too close to tell if one is within that margin. Signs are counted likewise. A percentage is null where the mean size is within the margin. Agreement between methods doesn't show that they're right.", "quantities": [{"quantity": "adsorption energy, in eV", "methods_and_checks": ["Plane-wave PAW DFT, with one adsorbate in a periodic slab's cell. A learned potential proposed the poses, r²SCAN+rVV10 relaxed the best, and the other functionals took its lowest structure, which they relaxed again on metals and left as it was elsewhere, so another form may be lower in them. Each value is for the lowest structure found in which the adsorbate stays whole, counted from the clean slab and the free adsorbate, and is negative for binding. A member that reacted in every start, or in effect in its lowest structure, is missing. Reactions weren't searched for and no barrier was calculated, so a member with no remark on a lower product may be only metastable too. Members can also differ in their cell, as each one's coverage shows, and unlike surfaces in their slab's thickness and in how fully they're ended."], "members": [{"member": "H2O", "note": "0.9 per nm²; O bonded to the surface's Zn at 2.03 Å, hydrogen-bonded; the search also met a lower product of a reaction, at -1.55 eV in r²SCAN+rVV10; its class is unchecked against measurements", "r²SCAN+rVV10": -1.45, "rev-vdW-DF2": -1.26, "RPBE-D3": -1.18, "HSE06-D3": -1.36, "ωB97M-V": -1.38}, {"member": "H2O2", "note": "0.9 per nm²; O bonded to the surface's Zn at 2.10 Å, hydrogen-bonded, reaching below the outermost atoms; the search also met a lower product of a reaction, at -1.77 eV in r²SCAN+rVV10; its class is unchecked against measurements", "r²SCAN+rVV10": -1.45, "rev-vdW-DF2": -1.28, "RPBE-D3": -1.2, "HSE06-D3": -1.32, "ωB97M-V": -1.38}, {"member": "O2", "note": "0.9 per nm²; O partly bonded to the surface's Zn at 2.38 Å; its class is unchecked against measurements", "r²SCAN+rVV10": -0.3, "rev-vdW-DF2": -0.19, "RPBE-D3": -0.15, "HSE06-D3": -0.17, "ωB97M-V": -0.23}, {"member": "O3", "note": "0.9 per nm²; O bonded to the surface's Zn at 2.03 Å; its class is unchecked against measurements; its own record has a doubt", "r²SCAN+rVV10": -1.02, "rev-vdW-DF2": -0.78, "RPBE-D3": -0.6, "HSE06-D3": -0.23}, {"member": "N2O", "note": "0.9 per nm²; N bonded to the surface's Zn at 2.17 Å; its class is unchecked against measurements", "r²SCAN+rVV10": -0.63, "rev-vdW-DF2": -0.48, "RPBE-D3": -0.43, "HSE06-D3": -0.54, "ωB97M-V": -0.54}, {"member": "CO2", "note": "0.9 per nm²; C bonded to the surface's O at 1.30 Å, with 1 Ga–O bond of the slab opened; its class is unchecked against measurements", "r²SCAN+rVV10": -1.34, "rev-vdW-DF2": -0.89, "RPBE-D3": -0.5, "HSE06-D3": -1.34, "ωB97M-V": -1.38}], "agreement": {"margin": 0.05, "all methods": {"on_each_member's_sign": {"agree": 6, "disagree": 0}, "on_each_pair's_order": {"agree": 10, "disagree": 2, "too_close_to_tell": 3}}, "rev-vdW-DF2 against r²SCAN+rVV10": {"on_each_member's_sign": {"agree": 6, "disagree": 0}, "on_each_pair's_order": {"agree": 14, "disagree": 0, "too_close_to_tell": 1}, "mean_difference": 0.218, "mean_absolute_difference_as_percent_of_the_mean_size": 21.2, "mean_absolute_difference_in_changes_between_members_as_percent_of_their_mean_size": 23.3}, "RPBE-D3 against r²SCAN+rVV10": {"on_each_member's_sign": {"agree": 6, "disagree": 0}, "on_each_pair's_order": {"agree": 13, "disagree": 1, "too_close_to_tell": 1}, "mean_difference": 0.355, "mean_absolute_difference_as_percent_of_the_mean_size": 34.4, "mean_absolute_difference_in_changes_between_members_as_percent_of_their_mean_size": 48.4}, "HSE06-D3 against r²SCAN+rVV10": {"on_each_member's_sign": {"agree": 6, "disagree": 0}, "on_each_pair's_order": {"agree": 11, "disagree": 1, "too_close_to_tell": 3}, "mean_difference": 0.205, "mean_absolute_difference_as_percent_of_the_mean_size": 19.9, "mean_absolute_difference_in_changes_between_members_as_percent_of_their_mean_size": 48.2}, "ωB97M-V against r²SCAN+rVV10": {"on_each_member's_sign": {"agree": 5, "disagree": 0}, "on_each_pair's_order": {"agree": 7, "disagree": 0, "too_close_to_tell": 3}, "mean_difference": 0.052, "mean_absolute_difference_as_percent_of_the_mean_size": 6.6, "mean_absolute_difference_in_changes_between_members_as_percent_of_their_mean_size": 8.3}}}]}